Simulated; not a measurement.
{"material": "amorphous Si₆₃Y₁₉Mg₁₈ oxynitride with 36% N", "family": "silicate, aluminate and oxynitride glasses", "design": {"Al": 0, "Mg": 18, "Sr": 0, "La": 0, "Y": 19, "Sc": 0, "Ta": 0, "Ti": 0, "nitrogen": 36}, "nominal_atomic_percent": {"Si": 25.59, "Y": 7.72, "Mg": 7.31, "O": 38.0, "N": 21.38}, "method": "One small cell of this glass, which a learned potential quenched from the melt. r²SCAN in the DFT code relaxed the atoms without spin, in a cell whose volume the potential had set, and HSE06 was run on the result. A gap lies between a cell's highest filled and lowest empty levels at Γ, so tail and defect states count. The formation energy is from the elements' crystals and O₂ and N₂ molecules, with no correction. The quench is many orders of magnitude faster than any real melt's, and the glass has no hydrogen or pores, so a deposited film may be denser or lighter. This composition may crystallise, unmix or lose nitrogen when it is really melted.", "check_against_measurements": "None of these values has been checked against measurements.", "atoms_in_the_cell": {"Mg": 6, "N": 16, "O": 31, "Si": 20, "Y": 6}, "shows_crystalline_order": false, "formation_energy_ev_per_atom": -2.413, "r2scan_gap_ev": 3.7, "hse06_gap_ev": 4.593, "relaxation": {"converged": true, "steps": 21, "energy_change_ev": -0.365, "largest_force_left_ev_per_angstrom": 0.026}, "structure_from_the_learned_potential": {"cubic_cell_side_angstrom": 9.953, "positions_angstrom": {"Mg": [[7.886, 4.859, 3.123], [1.205, 0.323, 2.25], [5.247, 8.81, 7.724], [3.544, 7.761, 2.51], [0.202, 3.173, 4.388], [5.933, 7.315, 5.358]], "N": [[6.31, 5.981, 9.42], [8.826, 3.662, 9.708], [2.101, 3.654, 5.953], [8.89, 0.97, 8.553], [7.291, 8.378, 4.335], [3.559, 9.748, 8.779], [4.053, 3.075, 4.087], [4.873, 2.503, 9.49], [6.832, 2.794, 7.373], [6.701, 3.994, 4.69], [0.046, 5.998, 0.843], [7.972, 1.289, 0.956], [1.758, 1.921, 8.136], [1.038, 4.558, 8.321], [6.244, 0.334, 8.776], [4.235, 1.665, 6.831]], "O": [[0.029, 8.453, 2.208], [1.52, 1.912, 3.597], [2.705, 9.29, 1.303], [7.846, 0.691, 6.043], [8.86, 6.238, 8.419], [3.641, 5.061, 9.353], [4.426, 6.965, 7.832], [2.064, 6.518, 2.679], [2.158, 9.789, 6.467], [3.432, 1.995, 1.759], [3.937, 7.47, 0.336], [5.272, 7.128, 3.325], [9.949, 5.253, 3.517], [1.429, 8.027, 9.048], [2.048, 7.248, 5.935], [6.309, 1.736, 3.068], [8.504, 8.587, 9.93], [7.774, 6.958, 2.091], [0.728, 1.706, 0.789], [8.747, 0.559, 3.594], [6.895, 5.584, 6.721], [7.173, 7.959, 7.477], [2.488, 8.83, 3.986], [8.694, 3.013, 2.962], [9.579, 8.821, 5.582], [4.662, 4.262, 6.479], [6.063, 4.154, 2.196], [6.175, 9.111, 1.769], [4.478, 8.56, 5.85], [9.541, 2.744, 6.493], [1.981, 4.025, 2.093]], "Si": [[7.921, 1.625, 2.655], [2.9, 8.645, 5.549], [7.232, 6.458, 8.089], [2.747, 2.746, 2.994], [2.761, 8.616, 9.746], [3.695, 3.026, 5.81], [5.502, 1.81, 8.093], [4.657, 6.322, 9.32], [5.721, 3.253, 3.535], [7.706, 0.152, 9.611], [9.313, 2.063, 0.043], [1.031, 5.4, 2.193], [6.593, 7.982, 2.842], [8.287, 9.571, 4.883], [6.336, 4.099, 6.29], [8.284, 1.816, 7.135], [9.095, 7.534, 1.217], [1.085, 3.176, 7.262], [2.877, 0.807, 7.591], [9.699, 5.055, 9.312]], "Y": [[9.663, 8.542, 7.803], [4.795, 0.556, 0.817], [6.538, 3.834, 0.128], [0.624, 7.446, 4.158], [2.762, 5.615, 7.217], [2.659, 3.113, 9.887]]}}, "structure_relaxed_by_dft": {"cubic_cell_side_angstrom": 9.953, "positions_angstrom": {"Mg": [[7.862, 4.87, 3.122], [1.312, 0.324, 2.15], [5.242, 8.787, 7.718], [3.614, 7.689, 2.537], [9.803, 2.582, 4.343], [6.12, 7.375, 5.425]], "N": [[6.214, 5.969, 9.3], [8.739, 3.68, 9.851], [2.144, 3.575, 6.081], [8.868, 1.07, 8.591], [7.532, 8.333, 4.282], [3.645, 9.745, 8.818], [3.999, 3.069, 4.098], [4.842, 2.511, 9.517], [6.819, 2.839, 7.443], [6.721, 3.829, 4.69], [0.096, 6.032, 0.783], [7.973, 1.206, 0.98], [1.668, 1.666, 8.071], [0.965, 4.37, 8.369], [6.26, 0.327, 8.798], [4.292, 1.674, 6.851]], "O": [[0.05, 8.52, 2.145], [1.478, 1.85, 3.605], [2.825, 9.298, 1.33], [7.723, 0.669, 6.127], [8.773, 6.094, 8.404], [3.552, 5.048, 9.355], [4.221, 7.004, 7.848], [2.05, 6.532, 2.717], [2.312, 9.715, 6.473], [3.335, 2.012, 1.769], [3.971, 7.423, 0.392], [5.408, 7.128, 3.373], [9.826, 5.446, 3.452], [1.515, 8.087, 9.098], [2.083, 7.225, 5.876], [6.194, 1.753, 2.947], [8.553, 8.596, 9.854], [7.807, 6.979, 1.983], [0.718, 1.704, 0.753], [8.677, 0.783, 3.764], [6.92, 5.559, 6.625], [6.97, 7.881, 7.335], [2.547, 8.821, 3.966], [8.602, 3.038, 2.821], [9.716, 9.082, 5.635], [4.678, 4.262, 6.459], [5.965, 4.225, 2.238], [6.213, 9.114, 1.805], [4.57, 8.543, 5.797], [9.516, 2.625, 6.459], [1.866, 4.029, 2.126]], "Si": [[7.814, 1.638, 2.618], [3.003, 8.564, 5.496], [7.218, 6.445, 8.018], [2.663, 2.771, 3.017], [2.871, 8.605, 9.794], [3.72, 3.029, 5.831], [5.525, 1.809, 8.151], [4.571, 6.307, 9.268], [5.653, 3.259, 3.523], [7.726, 0.107, 9.596], [9.243, 2.095, 0.13], [0.982, 5.449, 2.212], [6.694, 7.971, 2.826], [8.319, 9.616, 4.964], [6.338, 4.082, 6.273], [8.193, 1.83, 7.173], [9.147, 7.562, 1.138], [1.061, 3.041, 7.265], [3.022, 0.777, 7.594], [9.641, 5.017, 9.331]], "Y": [[0.413, 9.384, 7.772], [4.854, 0.616, 0.9], [6.477, 3.918, 0.159], [0.588, 7.538, 4.139], [2.631, 5.591, 7.25], [2.608, 3.086, 9.897]]}}, "run_times": ["a learned potential's quench at 7 K/ps in LAMMPS, 4 melts to a run, 4 runs (399 to 401 atoms): 4,289 to 5,832 s each on 4 vCPUs (AMD EPYC).", "a learned potential's quench of 6 small cells in LAMMPS (81 atoms): 227 s on 4 vCPUs (Intel Xeon).", "r²SCAN relaxation, 6 runs (79 to 81 atoms): 38 to 175 s each on 16 vCPUs (Intel Xeon).", "r²SCAN single point, 6 runs (79 to 81 atoms): 6 to 12 s each on 16 vCPUs (AMD EPYC, Intel Xeon).", "HSE06 single point, 6 runs (79 to 81 atoms): 14 to 34 s each on 16 vCPUs (AMD EPYC, Intel Xeon)."]}